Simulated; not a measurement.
{"series": "Adsorption of the compounds MF6 on fluorinated rutile SnO₂(110), with 4.7 terminal F and 4.7 bridging F per nm²", "what_changes": "the central atom M", "about": "These values are gathered from the members' own records, and the series may have further members that aren't given here. A pair of members is compared in the methods that have both. The methods disagree on it if two put it in opposite orders, each by more than any stated margin, and it's otherwise too close to tell if one is within that margin. Signs are counted likewise. A percentage is null where the mean size is within the margin. Agreement between methods doesn't show that they're right.", "quantities": [{"quantity": "adsorption energy, in eV", "methods_and_checks": ["Plane-wave PAW DFT, with one adsorbate in a periodic slab's cell. A learned potential proposed the poses, r²SCAN+rVV10 relaxed the best, and the other functionals took its lowest structure, which they relaxed again on metals and left as it was elsewhere, so another form may be lower in them. Each value is for the lowest structure found in which the adsorbate stays whole, counted from the clean slab and the free adsorbate, and is negative for binding. A member that reacted in every start, or in effect in its lowest structure, is missing. Reactions weren't searched for and no barrier was calculated, so a member with no remark on a lower product may be only metastable too. Members can also differ in their cell, as each one's coverage shows, and unlike surfaces in their slab's thickness and in how fully they're ended."], "members": [{"member": "SF6", "note": "0.8 per nm²; no bond to the surface; its class is unchecked against measurements", "r²SCAN+rVV10": -0.31, "rev-vdW-DF2": -0.19, "RPBE-D3": -0.17, "HSE06-D3": -0.25, "ωB97M-V": -0.3}, {"member": "MoF6", "note": "0.8 per nm²; no bond to the surface; its class is unchecked against measurements", "r²SCAN+rVV10": -0.39, "rev-vdW-DF2": -0.23, "RPBE-D3": -0.26, "HSE06-D3": -0.39, "ωB97M-V": -0.36}, {"member": "WF6", "note": "0.8 per nm²; no bond to the surface; its class is unchecked against measurements", "r²SCAN+rVV10": -0.4, "rev-vdW-DF2": -0.23, "RPBE-D3": -0.28, "HSE06-D3": -0.41, "ωB97M-V": -0.37}], "agreement": {"margin": 0.05, "all methods": {"on_each_member's_sign": {"agree": 3, "disagree": 0}, "on_each_pair's_order": {"agree": 0, "disagree": 0, "too_close_to_tell": 3}}, "rev-vdW-DF2 against r²SCAN+rVV10": {"on_each_member's_sign": {"agree": 3, "disagree": 0}, "on_each_pair's_order": {"agree": 0, "disagree": 0, "too_close_to_tell": 3}, "mean_difference": 0.15, "mean_absolute_difference_as_percent_of_the_mean_size": 40.9, "mean_absolute_difference_in_changes_between_members_as_percent_of_their_mean_size": 55.6}, "RPBE-D3 against r²SCAN+rVV10": {"on_each_member's_sign": {"agree": 3, "disagree": 0}, "on_each_pair's_order": {"agree": 2, "disagree": 0, "too_close_to_tell": 1}, "mean_difference": 0.13, "mean_absolute_difference_as_percent_of_the_mean_size": 35.5, "mean_absolute_difference_in_changes_between_members_as_percent_of_their_mean_size": 22.2}, "HSE06-D3 against r²SCAN+rVV10": {"on_each_member's_sign": {"agree": 3, "disagree": 0}, "on_each_pair's_order": {"agree": 2, "disagree": 0, "too_close_to_tell": 1}, "mean_difference": 0.0167, "mean_absolute_difference_as_percent_of_the_mean_size": 6.4, "mean_absolute_difference_in_changes_between_members_as_percent_of_their_mean_size": 77.8}, "ωB97M-V against r²SCAN+rVV10": {"on_each_member's_sign": {"agree": 3, "disagree": 0}, "on_each_pair's_order": {"agree": 2, "disagree": 0, "too_close_to_tell": 1}, "mean_difference": 0.0233, "mean_absolute_difference_as_percent_of_the_mean_size": 6.4, "mean_absolute_difference_in_changes_between_members_as_percent_of_their_mean_size": 22.2}}}]}